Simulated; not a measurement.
{"formula": "Ca2Ni4InSi3", "space_group": "P-4m2", "property": "Bader charges", "method": {"name": "r²SCAN, with Bader's analysis of the density", "program": "our DFT code", "known_error": "In our tests on over 100 crystals, our DFT code's and VASP's mean charges of an element differed by 0.01 e in the median, and by about 0.3 e at most, in perchlorates, where our DFT code's match a calculation with all the electrons."}, "notes": ["Sites are numbered by element in the order of the structure's list, and are given only where an element's atoms differ by 0.05 e or more.", "A Bader charge is not an oxidation state: in a salt it's usually smaller, and in an alloy it also counts how the atoms share the space.", "Our own script averages the atoms' charges, and gives any maximum of the density on a bond between two like atoms of a non-metal or metalloid to those atoms.", "Electrons between the atoms, as in an electride, count as an atom's unless the density has a maximum there."], "structure": {"cell": {"a": 4.077, "c": 9.671}, "sites": [["Ca", "2g", 0, 0.5, 0.2386], ["Ni", "1a", 0, 0, 0], ["Ni", "1b", 0.5, 0.5, 0], ["Ni", "2g", 0, 0.5, 0.6499], ["In", "1c", 0.5, 0.5, 0.5], ["Si", "1d", 0, 0, 0.5], ["Si", "2g", 0, 0.5, 0.8855]], "relaxed_in": "r²SCAN", "starting_structure": "a guess, made by putting other elements into a known structure and scaling its cell"}, "values": {"mean_charges_e": {"Ca": 1.39, "Ni": -0.63, "In": 0.2, "Si": -0.15}, "charges_of_unlike_sites_e": {"Ni1": -0.56, "Ni2": -0.56, "Ni3": -0.71, "Si1": -0.37, "Si2": -0.04}, "mean_basin_volumes_Å3": {"Ca": 12.8, "Ni": 16.0, "In": 18.8, "Si": 17.5}}, "ground_state": {"method": "r²SCAN", "program": "our DFT code", "energy_above_hull_meV_per_atom": 108, "magnetic_order": "none"}, "run_times": {"this_property": ["Our DFT code, r²SCAN single point with Bader charges (10 atoms, 576 k-points): 52 s on 4 vCPUs (AMD EPYC)."]}}